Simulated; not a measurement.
{"series": "On ScF₃(100) at its fivefold site, one Sc atom takes one PMe₃ after another", "what_changes": "their number", "about": "These values are gathered from the members' own records, and the series may have further members that aren't given here. A pair of members is compared in the methods that have both. The methods disagree on it if two put it in opposite orders, each by more than any stated margin, and it's otherwise too close to tell if one is within that margin. Signs are counted likewise. A percentage is null where the mean size is within the margin. Agreement between methods doesn't show that they're right.", "quantities": [{"quantity": "the energy to take up the last ligand, in eV", "methods_and_checks": ["A model of a step in thermal atomic layer etching. Materials and reagents are varied systematically, so this pair needn't be a known or workable etch. Each value is the energy of its equation's right side less the left, so a large positive one is a very unfavourable step. What isn't in square brackets is a gas. Each gas is the one written molecule, though some would condense or form dimers, as those of Al and Ga do strongly. Plane-wave PAW DFT, with no zero-point terms. Learned potentials proposed the structures, r²SCAN+rVV10 converged them, and any other method is a single point on those. RPBE has no dispersion term, so can put a state that dispersion binds, as it does a large adsorbed molecule, far too high. This sort of step hasn't been checked against measurements on surfaces. With two or more ligands on the atom, one search alone can miss a far lower form. "], "members": [{"member": "1", "note": "[surface] + PMe₃ → [Sc with 1 PMe₃]. PMe₃ is trimethylphosphine. Its own record lists a doubt.", "r²SCAN+rVV10": -1.71, "HSE06-D3(BJ)": -1.78, "rev-vdW-DF2": -1.5, "RPBE": -0.74, "ωB97M-V": -1.67}, {"member": "2", "note": "[Sc with 1 PMe₃] + PMe₃ → [Sc with 2 PMe₃]. With 2 PMe₃, the Sc atom has moved 2.8 Å from its site. In r²SCAN+rVV10 the last PMe₃'s uptake costs energy. Only forms that hold it on this Sc atom were counted, so that state may be a forced one, whose energy includes the cost of opening the site, or a lower form was missed. PMe₃ is trimethylphosphine. By a learned potential, the surface with 2 PMe₃ on its Sc atom is metastable by about 2.4 eV. Its own record lists a doubt.", "r²SCAN+rVV10": 0.34, "HSE06-D3(BJ)": 0.88, "rev-vdW-DF2": 0.77, "RPBE": 2.41, "ωB97M-V": 0.55}], "agreement": {"margin": 0.03, "all methods but RPBE": {"on_each_member's_sign": {"agree": 2, "disagree": 0}, "on_each_pair's_order": {"agree": 1, "disagree": 0}}, "all methods": {"on_each_member's_sign": {"agree": 2, "disagree": 0}, "on_each_pair's_order": {"agree": 1, "disagree": 0}}, "HSE06-D3(BJ) against r²SCAN+rVV10": {"on_each_member's_sign": {"agree": 2, "disagree": 0}, "on_each_pair's_order": {"agree": 1, "disagree": 0}, "mean_difference": 0.235, "mean_absolute_difference_as_percent_of_the_mean_size": 29.8, "mean_absolute_difference_in_changes_between_members_as_percent_of_their_mean_size": 29.8}, "rev-vdW-DF2 against r²SCAN+rVV10": {"on_each_member's_sign": {"agree": 2, "disagree": 0}, "on_each_pair's_order": {"agree": 1, "disagree": 0}, "mean_difference": 0.32, "mean_absolute_difference_as_percent_of_the_mean_size": 31.2, "mean_absolute_difference_in_changes_between_members_as_percent_of_their_mean_size": 10.7}, "ωB97M-V against r²SCAN+rVV10": {"on_each_member's_sign": {"agree": 2, "disagree": 0}, "on_each_pair's_order": {"agree": 1, "disagree": 0}, "mean_difference": 0.125, "mean_absolute_difference_as_percent_of_the_mean_size": 12.2, "mean_absolute_difference_in_changes_between_members_as_percent_of_their_mean_size": 8.3}, "RPBE against r²SCAN+rVV10": {"on_each_member's_sign": {"agree": 2, "disagree": 0}, "on_each_pair's_order": {"agree": 1, "disagree": 0}, "mean_difference": 1.52, "mean_absolute_difference_as_percent_of_the_mean_size": 148.3, "mean_absolute_difference_in_changes_between_members_as_percent_of_their_mean_size": 53.7}}}, {"quantity": "the energy for the atom to leave with its ligands, in eV", "methods_and_checks": ["A model of a step in thermal atomic layer etching. Materials and reagents are varied systematically, so this pair needn't be a known or workable etch. Each value is the energy of its equation's right side less the left, so a large positive one is a very unfavourable step. What isn't in square brackets is a gas. Each gas is the one written molecule, though some would condense or form dimers, as those of Al and Ga do strongly. Plane-wave PAW DFT, with no zero-point terms. Learned potentials proposed the structures, r²SCAN+rVV10 converged them, and any other method is a single point on those. RPBE has no dispersion term, so can put a state that dispersion binds, as it does a large adsorbed molecule, far too high. This sort of step hasn't been checked against measurements on surfaces. With two or more ligands on the atom, one search alone can miss a far lower form. "], "members": [{"member": "1", "note": "[Sc with 1 PMe₃] → [vacancy] + ScF₃(PMe₃). In r²SCAN+rVV10 the vacancy can heal by 0.5 eV. Its own record lists a doubt.", "r²SCAN+rVV10": 5.37, "HSE06-D3(BJ)": 5.92, "rev-vdW-DF2": 5.0, "RPBE": 4.24, "ωB97M-V": 5.46}, {"member": "2", "note": "[Sc with 2 PMe₃] → [vacancy] + ScF₃(PMe₃)₂. With 2 PMe₃, the Sc atom has moved 2.8 Å from its site. In r²SCAN+rVV10 the last PMe₃'s uptake costs energy. Only forms that hold it on this Sc atom were counted, so that state may be a forced one, whose energy includes the cost of opening the site, or a lower form was missed. By a learned potential, the surface with 2 PMe₃ on its Sc atom is metastable by about 2.4 eV. In r²SCAN+rVV10 the vacancy can heal by 0.5 eV. Its own record lists a doubt.", "r²SCAN+rVV10": 4.17, "HSE06-D3(BJ)": 4.19, "rev-vdW-DF2": 3.48, "RPBE": 1.34, "ωB97M-V": 4.1}], "agreement": {"margin": 0.03, "all methods but RPBE": {"on_each_member's_sign": {"agree": 2, "disagree": 0}, "on_each_pair's_order": {"agree": 1, "disagree": 0}}, "all methods": {"on_each_member's_sign": {"agree": 2, "disagree": 0}, "on_each_pair's_order": {"agree": 1, "disagree": 0}}, "HSE06-D3(BJ) against r²SCAN+rVV10": {"on_each_member's_sign": {"agree": 2, "disagree": 0}, "on_each_pair's_order": {"agree": 1, "disagree": 0}, "mean_difference": 0.285, "mean_absolute_difference_as_percent_of_the_mean_size": 6.0, "mean_absolute_difference_in_changes_between_members_as_percent_of_their_mean_size": 44.2}, "rev-vdW-DF2 against r²SCAN+rVV10": {"on_each_member's_sign": {"agree": 2, "disagree": 0}, "on_each_pair's_order": {"agree": 1, "disagree": 0}, "mean_difference": -0.53, "mean_absolute_difference_as_percent_of_the_mean_size": 11.1, "mean_absolute_difference_in_changes_between_members_as_percent_of_their_mean_size": 26.7}, "ωB97M-V against r²SCAN+rVV10": {"on_each_member's_sign": {"agree": 2, "disagree": 0}, "on_each_pair's_order": {"agree": 1, "disagree": 0}, "mean_difference": 0.01, "mean_absolute_difference_as_percent_of_the_mean_size": 1.7, "mean_absolute_difference_in_changes_between_members_as_percent_of_their_mean_size": 13.3}, "RPBE against r²SCAN+rVV10": {"on_each_member's_sign": {"agree": 2, "disagree": 0}, "on_each_pair's_order": {"agree": 1, "disagree": 0}, "mean_difference": -1.98, "mean_absolute_difference_as_percent_of_the_mean_size": 41.5, "mean_absolute_difference_in_changes_between_members_as_percent_of_their_mean_size": 141.7}}}, {"quantity": "the energy of the whole removal from this site, in eV", "methods_and_checks": ["A model of a step in thermal atomic layer etching. Materials and reagents are varied systematically, so this pair needn't be a known or workable etch. Each value is the energy of its equation's right side less the left, so a large positive one is a very unfavourable step. What isn't in square brackets is a gas. Each gas is the one written molecule, though some would condense or form dimers, as those of Al and Ga do strongly. Plane-wave PAW DFT, with no zero-point terms. Learned potentials proposed the structures, r²SCAN+rVV10 converged them, and any other method is a single point on those. RPBE has no dispersion term, so can put a state that dispersion binds, as it does a large adsorbed molecule, far too high. This sort of step hasn't been checked against measurements on surfaces. With two or more ligands on the atom, one search alone can miss a far lower form. "], "members": [{"member": "1", "note": "[surface] + PMe₃ → [vacancy] + ScF₃(PMe₃). In r²SCAN+rVV10 the vacancy can heal by 0.5 eV. Its own record lists a doubt.", "r²SCAN+rVV10": 3.66, "HSE06-D3(BJ)": 4.14, "rev-vdW-DF2": 3.5, "RPBE": 3.5, "ωB97M-V": 3.79}, {"member": "2", "note": "[surface] + 2 PMe₃ → [vacancy] + ScF₃(PMe₃)₂. In r²SCAN+rVV10 the vacancy can heal by 0.5 eV. Its own record lists a doubt.", "r²SCAN+rVV10": 2.81, "HSE06-D3(BJ)": 3.29, "rev-vdW-DF2": 2.76, "RPBE": 3.02, "ωB97M-V": 2.98}], "agreement": {"margin": 0.03, "all methods but RPBE": {"on_each_member's_sign": {"agree": 2, "disagree": 0}, "on_each_pair's_order": {"agree": 1, "disagree": 0}}, "all methods": {"on_each_member's_sign": {"agree": 2, "disagree": 0}, "on_each_pair's_order": {"agree": 1, "disagree": 0}}, "HSE06-D3(BJ) against r²SCAN+rVV10": {"on_each_member's_sign": {"agree": 2, "disagree": 0}, "on_each_pair's_order": {"agree": 1, "disagree": 0}, "mean_difference": 0.48, "mean_absolute_difference_as_percent_of_the_mean_size": 14.8, "mean_absolute_difference_in_changes_between_members_as_percent_of_their_mean_size": 0.0}, "rev-vdW-DF2 against r²SCAN+rVV10": {"on_each_member's_sign": {"agree": 2, "disagree": 0}, "on_each_pair's_order": {"agree": 1, "disagree": 0}, "mean_difference": -0.105, "mean_absolute_difference_as_percent_of_the_mean_size": 3.2, "mean_absolute_difference_in_changes_between_members_as_percent_of_their_mean_size": 12.9}, "ωB97M-V against r²SCAN+rVV10": {"on_each_member's_sign": {"agree": 2, "disagree": 0}, "on_each_pair's_order": {"agree": 1, "disagree": 0}, "mean_difference": 0.15, "mean_absolute_difference_as_percent_of_the_mean_size": 4.6, "mean_absolute_difference_in_changes_between_members_as_percent_of_their_mean_size": 4.7}, "RPBE against r²SCAN+rVV10": {"on_each_member's_sign": {"agree": 2, "disagree": 0}, "on_each_pair's_order": {"agree": 1, "disagree": 0}, "mean_difference": 0.025, "mean_absolute_difference_as_percent_of_the_mean_size": 5.7, "mean_absolute_difference_in_changes_between_members_as_percent_of_their_mean_size": 43.5}}}, {"quantity": "the energy of the whole removal from the bulk crystal, in eV", "methods_and_checks": ["A model of a step in thermal atomic layer etching. Materials and reagents are varied systematically, so this pair needn't be a known or workable etch. Each value is the energy of its equation's right side less the left, so a large positive one is a very unfavourable step. What isn't in square brackets is a gas. Each gas is the one written molecule, though some would condense or form dimers, as those of Al and Ga do strongly. Plane-wave PAW DFT, with no zero-point terms. Learned potentials proposed the structures, r²SCAN+rVV10 converged them, and any other method is a single point on those. RPBE has no dispersion term, so can put a state that dispersion binds, as it does a large adsorbed molecule, far too high. This sort of step hasn't been checked against measurements on surfaces. With two or more ligands on the atom, one search alone can miss a far lower form. "], "members": [{"member": "1", "note": "[Sc's share of the crystal] + PMe₃ → ScF₃(PMe₃). Its own record lists a doubt.", "r²SCAN+rVV10": 2.39, "HSE06-D3(BJ)": 2.31, "rev-vdW-DF2": 1.99, "RPBE": 1.41, "ωB97M-V": 2.49}, {"member": "2", "note": "[Sc's share of the crystal] + 2 PMe₃ → ScF₃(PMe₃)₂. Its own record lists a doubt.", "r²SCAN+rVV10": 1.53, "HSE06-D3(BJ)": 1.46, "rev-vdW-DF2": 1.25, "RPBE": 0.93, "ωB97M-V": 1.68}], "agreement": {"margin": 0.03, "all methods but RPBE": {"on_each_member's_sign": {"agree": 2, "disagree": 0}, "on_each_pair's_order": {"agree": 1, "disagree": 0}}, "all methods": {"on_each_member's_sign": {"agree": 2, "disagree": 0}, "on_each_pair's_order": {"agree": 1, "disagree": 0}}, "HSE06-D3(BJ) against r²SCAN+rVV10": {"on_each_member's_sign": {"agree": 2, "disagree": 0}, "on_each_pair's_order": {"agree": 1, "disagree": 0}, "mean_difference": -0.075, "mean_absolute_difference_as_percent_of_the_mean_size": 3.8, "mean_absolute_difference_in_changes_between_members_as_percent_of_their_mean_size": 1.2}, "rev-vdW-DF2 against r²SCAN+rVV10": {"on_each_member's_sign": {"agree": 2, "disagree": 0}, "on_each_pair's_order": {"agree": 1, "disagree": 0}, "mean_difference": -0.34, "mean_absolute_difference_as_percent_of_the_mean_size": 17.3, "mean_absolute_difference_in_changes_between_members_as_percent_of_their_mean_size": 14.0}, "ωB97M-V against r²SCAN+rVV10": {"on_each_member's_sign": {"agree": 2, "disagree": 0}, "on_each_pair's_order": {"agree": 1, "disagree": 0}, "mean_difference": 0.125, "mean_absolute_difference_as_percent_of_the_mean_size": 6.4, "mean_absolute_difference_in_changes_between_members_as_percent_of_their_mean_size": 5.8}, "RPBE against r²SCAN+rVV10": {"on_each_member's_sign": {"agree": 2, "disagree": 0}, "on_each_pair's_order": {"agree": 1, "disagree": 0}, "mean_difference": -0.79, "mean_absolute_difference_as_percent_of_the_mean_size": 40.3, "mean_absolute_difference_in_changes_between_members_as_percent_of_their_mean_size": 44.2}}}]}